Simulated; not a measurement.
{"formula": "Y4IrSn3", "space_group": "Pmm2", "property": "orbital make-up of the electronic states", "method": {"name": "r²SCAN, with Löwdin's projections of the states", "program": "our DFT code", "known_error": "In our tests on 61 crystals, our DFT code and VASP agreed within 0.05 eV on a centre and 1 point on a share nine times in ten, but another choice of orbitals often changes a share by 10 to 60% of itself, and typically moves a centre by 0.1 eV, or by 0.3 for an early metal's d and 0.7 for a metal's p."}, "notes": ["Our DFT code projects the states on free atoms' orbitals, made orthogonal by Löwdin's method, and our own script averages over energy, so counts and shares are approximate.", "A shell's centre is the mean energy of the middle 80% of its filled states, over all its element's atoms, and its marks are the means around their 10% and 90% points. Its count includes its share of the bonds, so a formally empty shell has one too.", "Energies are from the Fermi level, and states are counted down to −12 eV, or −17 for Y 4d, Sn 5s and Sn 5p. A shell may have gaps between its marks, so its centre is a mean and needn't be a level. Weight in a distant band can pull a mark far out, and the centre too.", "Densities of states are of both spins, and are converged to about 5%, except beside narrow peaks and in dips. Those at the Fermi level are averaged over about 0.1 eV, so beside a steep edge they take in its tail.", "The rest of the states lies in shells that aren't named, such as most elements' outer s, or in no orbital, as between the atoms. Most metals' empty p shells aren't projected on, so their neighbours' counts and shares take in part of that weight.", "The d shell of Y is wide enough to take in part of the neighbours' states, so its weight in the filled states and at the Fermi level can be too high.", "These states are calculated without spin–orbit coupling, which would split Ir 5d and Sn 5p."], "values": {"filled_shells": {"Y 4d": {"electrons_per_atom": 2.0, "centre_eV": -1.88, "lower_mark_eV": -5.7, "upper_mark_eV": -0.3}, "Ir 5d": {"electrons_per_atom": 8.1, "centre_eV": -2.2, "lower_mark_eV": -3.1, "upper_mark_eV": -1.0}, "Sn 5s": {"electrons_per_atom": 1.3, "centre_eV": -7.71, "lower_mark_eV": -9.3, "upper_mark_eV": -4.6}, "Sn 5p": {"electrons_per_atom": 3.0, "centre_eV": -2.47, "lower_mark_eV": -4.9, "upper_mark_eV": -0.6}}, "states_at_the_fermi_level_per_eV_per_atom": 0.66, "mean_states_per_eV_per_atom_in_ranges_from_the_fermi_level": {"−1.5 to 0 eV": 0.69, "−0.3 to 0 eV": 0.71, "0 to 0.3 eV": 0.61, "0 to 1.5 eV": 0.59}, "shares_at_the_fermi_level_percent": {"Y 4d": 57, "Sn 5p": 23, "Ir 5d": 9, "Sn 5s": 1, "the rest": 11}, "states_at_the_fermi_level_per_eV_per_atom_of_its_element": {"Y 4d": 0.75, "Ir 5d": 0.47, "Sn 5s": 0.016, "Sn 5p": 0.4}}, "structure": {"cell": {"a": 4.352, "b": 4.297, "c": 11.166}, "sites": [["Y", "1a", 0, 0, 0], ["Y", "1b", 0, 0.5, 0.4544], ["Y", "1c", 0.5, 0, 0.6963], ["Y", "1d", 0.5, 0.5, 0.2026], ["Ir", "1a", 0, 0, 0.2551], ["Sn", "1b", 0, 0.5, 0.742], ["Sn", "1c", 0.5, 0, 0.4165], ["Sn", "1d", 0.5, 0.5, 0.9237]], "relaxed_in": "r²SCAN", "starting_structure": "a guess, made by putting other elements into a known structure and scaling its cell"}, "ground_state": {"method": "r²SCAN", "program": "our DFT code", "energy_above_hull_meV_per_atom": 87, "magnetic_order": "none"}, "notes_on_the_results": {"notes": ["Within 1.5 eV of the Fermi level the density of states, per eV and atom and averaged over about 0.1 eV, is highest (0.96) at +1.30 eV. Within 1.5 eV of the Fermi level it is lowest (0.32) at +0.80 eV."]}, "run_times": {"this_property": ["Our DFT code, r²SCAN single point with density of states (8 atoms, 256 k-points, 1,350-point k-mesh for the density of states): 39 s on 16 vCPUs (AMD EPYC)."]}}